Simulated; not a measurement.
{"formula": "WRh5Pt2", "space_group": "I4/mmm", "property": "electric field gradients and quadrupole couplings", "method": {"name": "r²SCAN", "program": "dft", "known_error": "These runs use's own PAW data, which differ from the ground state's."}, "notes": ["The gradients are for atoms at rest. Vzz is the tensor's principal value of largest size. A site's number counts its element's sites in the structure's order.", "Spin–orbit coupling is left out, which can move the gradients at and beside W and Pt. In our tests it moved some heavy elements' by next to nothing, and Bi's in Bi₂Se₃ by over half.", "We haven't compared a gradient at W and Pt with measurement, so the known error doesn't cover it."], "caution": "Some of these results are doubtful; see the notes after them.", "values": {"sites": {"W": {"Vzz_1e21_V_per_m2": -3.72, "asymmetry": 0.0}, "Rh1": {"Vzz_1e21_V_per_m2": -2.39, "asymmetry": 0.0}, "Rh2": {"Vzz_1e21_V_per_m2": 0.94, "asymmetry": 0.91}, "Pt": {"Vzz_1e21_V_per_m2": 4.96, "asymmetry": 0.0, "Vzz_axis": "along c"}}}, "structure": {"cell": {"a": 3.848, "c": 15.469}, "sites": [["W", "2a", 0, 0, 0], ["Rh", "2b", 0, 0, 0.5], ["Rh", "8g", 0, 0.5, 0.1188], ["Pt", "4e", 0, 0, 0.2545]], "relaxed_in": "r²SCAN", "starting_structure": "a guess, made by putting other elements into another crystal's structure, and relaxing or resizing it with learned potentials"}, "ground_state": {"method": "r²SCAN", "program": "dft", "energy_above_hull_meV_per_atom": 0, "magnetic_order": "none"}, "notes_on_the_results": {"notes": ["At Pt, a coarser mesh of k-points changes the gradient by 7%.", "By Löwdin's projections in the DFT code, Pt's d orbitals hold 8.93 electrons, and dxy + dx²−y² − (dxz + dyz)/2 − dz² is −0.06, with z along the axis of Vzz. These counts move charge from anions to cations, so they compare only between sites with like neighbours, and to about 0.03 electron. A positive imbalance makes Vzz more positive, but uneven p orbitals, which aren't counted, often outweigh it.", "The gradient at Pt is what is left of large parts that cancel.", "At W, Rh1 and Rh2, a coarser mesh of k-points may change the gradient by up to a quarter, or by 0.04 × 10²¹ V/m² where it is small.", "Where the asymmetry is near 1, Vzz's sign and axis say little."]}, "run_times": {"this_property": ["r²SCAN single point with electric field gradients (8 atoms, 3,456 k-points): 1.7 min on 4 vCPUs (Intel Xeon).", "r²SCAN single point with electric field gradients on a coarser k-mesh as a check (8 atoms, 1,728 k-points): 84 s on 4 vCPUs (Intel Xeon).", "r²SCAN single point (8 atoms, 800 k-points): 23 s on 4 vCPUs (AMD EPYC).", "Together these used 14 vCPU-minutes."]}}